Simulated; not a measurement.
{"formula": "TlInP2S7", "space_group": "C2", "property": "effective masses", "method": {"name": "r²SCAN+rVV10 without spin–orbit coupling or phonons, as the bare bands' conductivity masses, averaged over each edge's carriers at 300 K", "program": "The DFT code and BoltzTraP2 26.3.1", "known_error": "In our tests against HSE06 with spin–orbit coupling, r²SCAN's mean masses were 8% off for the electrons of 12 semiconductors and 13% off for the holes of nine, which were mostly too light."}, "notes": ["A carrier's mass is the harmonic mean over directions.", "The distance to the next band is the least at one k-point, among the states within 0.1 eV of the edge.", "Spin–orbit coupling on its heavy atoms can change the masses markedly.", "Coordinates of k are in the reciprocal axes of the conventional cell.", "The remaining notes are on the crystal's structure and ground state.", "The gap in r²SCAN+rVV10 is typically 20 to 30% too narrow, by our tests."], "structure": {"cell": {"a": 8.727, "b": 9.953, "c": 6.213, "beta": 97.35}, "sites": [["Tl", "2a", 0, 0, 0], ["In", "2b", 0, 0.5977, 0.5], ["P", "4c", 0.1982, 0.2588, 0.5914], ["S", "2b", 0, 0.133, 0.5], ["S", "4c", 0.1419, 0.4209, 0.7606], ["S", "4c", 0.174, 0.6358, 0.1959], ["S", "4c", 0.1969, 0.7873, 0.6747]], "relaxed_in": "r²SCAN+rVV10", "starting_structure": "a guess, made by putting other elements into another crystal's structure, and relaxing or resizing it with learned potentials"}, "values": {"electron_mass_mₑ": 1.2, "electron_masses_by_direction_mₑ": {"at 23° from [10−1]": 0.83, "along b": 1.5, "at 4° from [101]": 1.7}, "electron_density_of_states_mass_mₑ": 1.2, "effective_density_of_conduction_states_at_300_K_per_cm3": 3.4e+19, "conduction_bottom_at": "Γ", "distance_to_the_next_conduction_band_eV": 0.59, "hole_mass_mₑ": 1.4, "hole_masses_by_direction_mₑ": {"along b": 0.83, "at 2° from c": 1.6, "at 2° from the normal to the bc plane": 3.9}, "hole_density_of_states_mass_mₑ": 2.4, "effective_density_of_valence_states_at_300_K_per_cm3": 9.6e+19, "valence_top_at": "near k = (0.25, 0, −0.5)", "distance_to_the_next_valence_band_eV": 0.16}, "ground_state": {"method": "r²SCAN+rVV10", "program": "dft", "energy_above_hull_meV_per_atom": 2, "magnetic_order": "none"}, "run_times": {"this_property": ["r²SCAN+rVV10 single point with band energies, 5 runs (11 atoms, 36 k-points): from 9 s (bands at 72 k-points) to 28 s (bands at 320 k-points) on 16 vCPUs, summing to 97 s.", "r²SCAN+rVV10 single point with band energies (11 atoms, 36 k-points, bands at 1 k-point): 12 s on 4 vCPUs (Intel Xeon).", "BoltzTraP2, band interpolation and Boltzmann transport (11 atoms, 3 bands, 589 irreducible k-points): 5 s on 4 vCPUs (Intel Xeon).", "Together these used 27 vCPU-minutes."]}}